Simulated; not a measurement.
{"title": "Ordered monolayers of R–PO(OH)₂ (R = butyl) on bare α-Al₂O₃(1-102)", "method": "Plane-wave PAW DFT in VASP 6.6.1, at 0 K with no vibrations. rev-vdW-DF2 relaxed the structures, and r²SCAN+rVV10, optB88-vdW and BEEF-vdW are single points on those. The three vdW-DFs use VASP's recommended PAW datasets at 500 eV, and r²SCAN+rVV10 harder ones at 600 eV. The single points have real-space projectors, a dipole correction and on a metal a finer mesh of k-points than the relaxations. Smearing is Gaussian, of 0.15 eV on a metal and otherwise 0.03, and energies are extrapolated to none. At each density, rigid molecules with extended chains were packed from random starts, the learned potential PET-MAD-S with D3 relaxed and varied the best of those, and DFT relaxed the lowest few. The free molecule is the lowest of up to four conformers, with its chain extended. A second search on the potential began from the lowest arrangements of the heads and their protons that it had found with ethyl tails.", "known_errors": "This kind of calculation missed our marks against measured monolayers, each of which was compared at its measured density, or else at the one with the lowest energy per molecule. For 33 layers the change of work function was off by 0.5 to 0.6 eV (69 to 87%, by the functional), mostly too negative, which is about as poor as guessing one value. Only 8 of those were measured from a clean face, and there rev-vdW-DF2 was off by 0.4 eV (56%). The tilts of 22 were off by 23° (109%), mostly too large. The thicknesses of 13 were off by 18%, and the densities of 18 by 19%, both mostly too small. The energies are unchecked. A second, harder search of 55 random layers found a packing over 0.1 eV lower for 3 of them, by up to 0.3 eV (16%). It moved their changes of work function, which depend strongly on the packing, by about 0.14 eV (12%) on average, and by up to 1.6 eV. Finer k-points moved 16 layers' energies by at most 0.02 eV (0.3% on average). The layer is a perfect crystal with at most three molecules in its cell, on a flat face. So small a cell can space the heads unevenly, which overstates a layer's crowding. A real layer has disordered chains, domains and pinholes, and may rebuild the face, as thiolates do on Cu, Ag and Au by binding adatoms. The search started from the stated form of the head, with acidic protons free to move, so another form may be lower. No barrier to forming the layer, or to its falling apart, was calculated. The energies leave out the entropy that a gas loses on binding, and any solvent, so they don't by themselves say which density forms. ", "face": {"name": "bare α-Al₂O₃(1-102)", "made": "The slab was cut from the bulk crystal, with 3 layers of five planes, of which the lowest is held. Its back is bare and relaxed. It keeps the lattice constants of r²SCAN+rVV10, and was relaxed again in each layer's own cell."}, "molecule": {"formula": "C₄H₁₁O₃P", "smiles": "OP(=O)(O)CCCC", "R": "butyl"}, "equation": "R–PO(OH)₂ → RPO₃H* + H*", "notation": "* marks what is on the face, and a negative energy is downhill from the clean face and the gas. The H* is on one of the face's anions. A tilt is from the face's normal, and the thickness runs from the clean face's highest atom to each molecule's highest, both other than H, and is averaged over the cell's molecules. The change of work function is that of the vacuum level over the face, against that under the slab. It leaves out band bending.", "layers": [{"molecules_per_nm²": 4.11, "area_per_molecule_Å²": 24.3, "molecules_in_the_cell": 1, "k_points": "4×3", "energy_of_the_equation_per_molecule_eV": {"rev-vdW-DF2": -4.23, "r²SCAN+rVV10": -4.59, "optB88-vdW": -4.51, "BEEF-vdW": -3.66}, "energy_per_area_in_rev-vdW-DF2_eV_per_nm²": -17.4, "change_of_work_function_eV": {"rev-vdW-DF2": -1.19, "r²SCAN+rVV10": -1.14, "optB88-vdW": -1.19, "BEEF-vdW": -1.11}, "tilt_of_each_tail_degrees": [41], "thickness_Å": 6.7, "gauche_bonds_within_the_cell's_tails": 0, "each_molecule's_bonds_to_the_face_Å": ["O–Al 1.82, O–Al 1.87"], "packings_relaxed_with_the_potential": 236, "DFT's_other_packings_above_it_eV_per_molecule": [0.02, 0.07, 0.09]}, {"molecules_per_nm²": 2.74, "area_per_molecule_Å²": 36.5, "molecules_in_the_cell": 2, "k_points": "2×3", "energy_of_the_equation_per_molecule_eV": {"rev-vdW-DF2": -4.29, "r²SCAN+rVV10": -4.63, "optB88-vdW": -4.56, "BEEF-vdW": -3.72}, "energy_per_area_in_rev-vdW-DF2_eV_per_nm²": -11.7, "change_of_work_function_eV": {"rev-vdW-DF2": -0.51, "r²SCAN+rVV10": -0.45, "optB88-vdW": -0.51, "BEEF-vdW": -0.4}, "tilt_of_each_tail_degrees": [102, 43], "thickness_Å": 5.1, "gauche_bonds_within_the_cell's_tails": 0, "each_molecule's_bonds_to_the_face_Å": ["O–Al 1.84, O–Al 1.84", "O–Al 1.81, O–Al 1.85"], "packings_relaxed_with_the_potential": 480, "DFT's_other_packings_above_it_eV_per_molecule": [0.01, 0.04], "notes_on_the_results": {"doubts": ["Protons moved as it relaxed. In each cell the molecules have given 3 to the face, where by the equation they give 2. The values are of the relaxed structure."]}}], "between_the_densities": {"molecules_per_nm²_with_the_lowest_energy_per_molecule": {"rev-vdW-DF2": 2.74, "r²SCAN+rVV10": 2.74, "optB88-vdW": 2.74, "BEEF-vdW": 2.74}, "one_density_is_within_0.05_eV_of_the_lowest_in_every_method": true, "energy_of_each_added_molecule_eV": {"from 2.74 to 4.11 per nm²": {"rev-vdW-DF2": -4.1, "r²SCAN+rVV10": -4.5, "optB88-vdW": -4.4, "BEEF-vdW": -3.5}}, "note": "An added molecule's energy is a small difference between two layers, which magnifies their errors several times."}, "structure_of_one_layer": {"molecules_per_nm²": 4.11, "cell_Å": [[4.185, -2.254, 0.0], [2.429, 4.509, 0.0], [0.0, 0.0, 36.0]], "atoms_Å": ["O 1.94 0.21 1.00 held", "O 2.41 2.87 1.00 held", "Al 1.07 1.70 1.41 held", "Al 4.14 2.96 1.41 held", "O 4.37 1.15 1.92 held", "O 3.61 -1.35 1.92 held", "Al 2.88 0.31 2.69 held", "Al 6.16 1.46 2.69 held", "O 1.77 1.75 3.13 held", "O 3.79 3.58 3.13 held", "O 5.49 1.72 4.43", "O 3.47 -0.10 4.43", "Al 4.41 3.18 4.82", "Al 5.29 -0.20 4.82", "O 1.23 0.34 5.54", "O 2.91 2.35 5.55", "Al 2.17 4.02 6.26", "Al 3.03 0.64 6.26", "O 2.84 -1.29 6.62", "O 4.85 0.54 6.60", "O 2.36 0.90 7.96", "O 2.75 3.58 7.99", "Al 5.46 0.11 8.29", "Al 2.14 -1.01 8.36", "O 4.71 1.78 9.08", "O 3.99 -0.71 9.09", "Al 3.22 0.86 9.85", "Al 2.36 4.34 9.80", "O 2.16 2.39 10.11", "O 1.72 -0.23 10.12", "O 3.94 3.26 12.55", "P 4.79 1.97 12.30", "O 6.04 2.39 11.52", "O 3.99 0.86 11.56", "C 5.23 1.35 13.92", "C 6.09 2.33 14.72", "C 6.64 1.71 16.01", "C 7.57 2.67 16.75", "H 5.67 -0.02 10.82", "H 5.77 0.40 13.75", "H 4.29 1.09 14.45", "H 5.50 3.23 14.96", "H 6.93 2.65 14.09", "H 7.19 0.79 15.75", "H 5.81 1.41 16.67", "H 7.98 2.22 17.67", "H 8.42 2.97 16.11", "H 7.04 3.59 17.04", "H 1.55 -0.70 11.67"]}, "run_times": ["rev-vdW-DF2 relaxation of a molecule in VASP, with the learned potential PET-MAD-S choosing the steps, 4 runs (19 atoms): 325 to 1,616 s each on 32 vCPUs (AMD EPYC).", "single points of a molecule in VASP, in rev-vdW-DF2, optB88-vdW, BEEF-vdW (19 atoms): 177 s on 32 vCPUs (Intel Xeon).", "single points of a molecule in VASP, in r²SCAN+rVV10 (19 atoms): 283 s on 32 vCPUs (AMD EPYC).", "search over packings with the learned potential PET-MAD-S and D3, 10 runs (43 to 49 atoms): 235 to 562 s each on 16 vCPUs (AMD EPYC, Intel Xeon).", "rev-vdW-DF2 relaxation in VASP, with the learned potential PET-MAD-S choosing the steps, 6 runs (30 to 49 atoms): 391 to 542 s each on 16 vCPUs (AMD EPYC).", "single points in VASP, in rev-vdW-DF2, optB88-vdW, BEEF-vdW, 2 runs (30 to 49 atoms): 399 to 434 s each on 16 vCPUs (AMD EPYC).", "single points in VASP, in r²SCAN+rVV10, 4 runs (30 to 128 atoms): 256 to 1,341 s each on 32 vCPUs (AMD EPYC).", "single points in VASP, in rev-vdW-DF2, with spin (49 atoms): 340 s on 16 vCPUs (AMD EPYC).", "search over packings with the learned potential PET-MAD-S and D3, 10 runs (116 to 128 atoms): 864 to 1,917 s each on 32 vCPUs (AMD EPYC, Intel Xeon).", "rev-vdW-DF2 relaxation in VASP, with the learned potential PET-MAD-S choosing the steps, 6 runs (90 to 128 atoms): 428 to 622 s each on 32 vCPUs (AMD EPYC).", "single points in VASP, in rev-vdW-DF2, optB88-vdW, BEEF-vdW, 2 runs (90 to 128 atoms): 564 to 675 s each on 32 vCPUs (AMD EPYC).", "single points in VASP, in rev-vdW-DF2, with spin (128 atoms): 935 s on 32 vCPUs (AMD EPYC)."]}